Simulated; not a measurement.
{"material": "R3m Ga₃PO₇(11-20) on Fd-3m Si(111)", "family": "junctions of semiconductors and insulators", "design": {"substrate": "Si", "film": "Ga3PO7", "fit": 1}, "method": "One abrupt interface between two stoichiometric slabs in vacuum, at 0 K, with the film strained to the substrate. Indices are on the axes of each space group's standard setting. Each crystal was relaxed beforehand in r²SCAN+rVV10 in VASP. The learned potential PET-MAD ranked its faces and endings, and with D3 chose the arrangement, and but for magnetic metals and some other magnets set the film's thinning and inner displacements and each slab's far face, which DFT holds as they are. r²SCAN+rVV10 in our DFT code (PAW, 480 eV, dipole correction) relaxed up to 6 Å on each side of the interface, and the same atoms of each slab alone, for up to three pairs of endings. The values are those of the pair with the highest work of separation less the cost of its two cuts, which is the potential's less what the bare slabs gain in DFT. A bare slab of diamond, Si, Ge or SiC is then run again, as a single point, from parallel and opposed spins on its atoms that lack a fourth neighbour. If that lowers it by over 0.02 J/m², the joined cell is run from the same start. A cell that spin lowers by over 0.005 J/m², and leaves with a force of over 0.3 eV/Å, is relaxed again with it, and each cell's lowest state counts. That is done for the first pair of endings, and for any other that trails it by less than the first's bare slabs gain plus 0.15 J/m², and their ranking then counts each joined cell's gain too. Band edges are those of the unstrained bulk crystals in HSE06, plus any spin–orbit shift, lined up by the atoms' potentials in each slab's middle, and followed to the interface along any field there. The spin–orbit shifts of Ga₃PO₇ are from r²SCAN in VASP.", "check_against_measurements": {"summary": "The valence offsets were compared with published measurements on 103 pairs, whatever face was measured, and the conduction offsets on 40, many of them derived from measured gaps. They were 0.91 and 0.93 eV off (root mean square). Half of the valence offsets were within 0.38 eV, but 19 missed by over 1 eV, and the worst by 3.9 eV. Sorted afterwards, those with a face that is said to be made neutral by a partly filled plane, or with a warning of a field, did no better than predicting no change, and those with a gap of over 6 eV were about 1.2 eV off. The work and the dipole are unchecked. About a fifth of the library was added after this comparison: most of its magnets, ordered alloys and semimetals, every crystal of over 24 atoms, and those with Pr, Nd or a noble gas.", "properties": {"valence offset": {"bar": "missed, with a mean error in a change of 0.92 eV, against a bar of 0.35 and 1.76 for predicting no change", "least_change_taken_as_resolved": "0.95 eV"}, "conduction offset": {"bar": "missed, with a mean error in a change of 0.70 eV, against a bar of 0.35 and 1.42 for predicting no change", "least_change_taken_as_resolved": "0.95 eV"}}}, "known_limit": "Our DFT code often warns that a k-mesh, which is shifted off Γ, lacks the crystal's symmetry. For 107 bulk crystals with that warning, the HSE06 gaps were within 0.1 eV of VASP's. Its effect on the slabs is untested.", "warnings": ["Nothing tests how far the two crystals would react in time, or whether this interface could be grown. Other faces, endings or oxygen contents can give very different values."], "caution": "Some of these results are doubtful; see the notes after them.", "substrate": {"formula": "Si", "space_group": "Fd-3m", "lattice_lengths_A": [5.431, 5.431, 5.431], "face": "(111)", "cells_in_the_ending": 1, "outer_planes_before_relaxing": "Si, Si at 0.8 Å", "hse06_gap_eV": 1.12, "r2scan_rvv10_gap_without_spin_orbit_coupling_eV": 0.72, "spin_orbit_coupling_included": false, "bare_ionisation_energy_eV": 5.17, "bare_electron_affinity_eV": 4.05}, "film": {"formula": "Ga3PO7", "space_group": "R3m", "lattice_lengths_A": [7.89, 7.89, 6.735], "face": "(11-20)", "cells_in_the_ending": 1, "outer_planes_before_relaxing": "Ga, O₂ at 1.0 Å, GaPO₃ at 2.4 Å", "on_the_relaxed_bare_face": "each element's outermost atom lies at a depth of 0.0 Å for O, 0.4 Å for Ga and 1.1 Å for P", "note": "The lattice lengths are the unstrained crystal's, and the bare levels the strained film's.", "hse06_gap_eV": 5.47, "r2scan_rvv10_gap_without_spin_orbit_coupling_eV": 4.2, "spin_orbit_coupling_included": true, "bare_ionisation_energy_eV": 8.91, "bare_electron_affinity_eV": 3.44}, "fit": "2 cells of Ga₃PO₇(11-20) on 5 of Si(111), with [1-102] along [1-21], in 63.9 Å² and 195 atoms; the film is strained by +4.1% and −0.1% in the plane and −1.5% along its normal", "values": {"valence_offset_eV": -3.25, "conduction_offset_eV": 1.1, "work_of_separation_J_per_m2": 2.15, "shortest_distance_across_A": 1.62, "interface_dipole_eV": 0.49, "alignment": "straddling (type I), with the lower conduction edge in Si and the higher valence edge in Si"}, "standard_errors": {"work_of_separation_J_per_m2": 0.04, "valence_offset_eV": 0.61, "conduction_offset_eV": 0.61, "interface_dipole_eV": 0.52, "shortest_distance_across_A": 0.05}, "definitions": {"valence_offset_eV": "The film's valence edge less the substrate's.", "conduction_offset_eV": "The film's conduction edge less the substrate's.", "work_of_separation_J_per_m2": "The energy to part the interface into two relaxed slabs, with the film still strained.", "shortest_distance_across_A": "The shortest distance between an atom of the substrate and one of the film.", "interface_dipole_eV": "How far joining raises the film's levels against the substrate's, from where a common vacuum level puts them.", "standard_errors": "Rough allowances for tied endings, a field in a slab, charge in r²SCAN's bands or a semimetal's gap on the k-mesh. They aren't statistical, and leave out the method's own error."}, "search": ["the learned potential PET-MAD, with D3's dispersion, relaxed 32 placings of 2 pairs of endings, and has a work of separation of 2.48 J/m² for this one", "Si ends, before relaxing and in one cell of its face, in Si, Si at 0.8 Å", "Ga₃PO₇ ends, before relaxing and in one cell of its face, in Ga, O₂ at 1.0 Å, GaPO₃ at 2.4 Å", "the far face of Si, away from the interface, is capped with hydrogen, which the count of atoms includes"], "other_endings": ["in the same DFT with Ga₃PO₇ ending in GaO₂, GaPO₃ at 1.5 Å, GaO₂ at 3.0 Å, which ranks 0.07 J/m² behind: valence offset −4.48 eV, conduction offset −0.13 eV, dipole −0.55 eV and work of separation 2.24 J/m², with a bare ionisation energy of 9.09 eV for Ga₃PO₇ and O–Si nearest across (its joined cell's furthest atom, of O, moved 1.23 Å; less sure, for a field in a slab, next to no gap in the joined cell, a rearranged joined cell, a rearranged bare slab and a bare slab that isn't fully reconstructed)", "another pair of endings ties with the first, in this ranking, in that before the spins were tried, or in the potential's alone, so its values could have come first"], "bonding": "shortest distance across 1.62 Å (O–Si, the film's atom first); contacts within 1.17 times their covalent radii and 0.7 Å of both atoms' shortest: O–Si 3.1 per nm² at 1.62–1.70 Å, Ga–Si 3.1 per nm² at 2.34–2.35 Å", "structure": {"cell_A": [[0.0, 6.652, 0.0], [-9.601, -3.326, 0.0], [0.0, 0.0, 60.48]], "symbols": "Si Si Si Si Si Si Si Si Si Si Si Si Si Si Si Si H Si Si Si Si Si Si Si Si Si Si Si Si Si Si Si Si H Si Si Si Si Si Si Si Si Si Si Si Si Si Si Si Si H Si Si Si Si Si Si Si Si Si Si Si Si Si Si Si Si H Si Si Si Si Si Si Si Si Si Si Si Si Si Si Si Si H Ga O O Ga P O O O O O Ga Ga O O Ga P O O O O O Ga Ga O O Ga P O O O O O Ga Ga O O Ga P O O O O O Ga Ga O O Ga P O O O O O Ga Ga O O Ga P O O O O O Ga Ga O O Ga P O O O O O Ga Ga O O Ga P O O O O O Ga Ga O O Ga P O O O O O Ga Ga O O Ga P O O O O O Ga", "substrate_atoms": 85, "positions_from_the_learned_potential_A": [[-7.67, 0.0, 9.38], [-5.75, 1.11, 10.13], [-5.75, 1.11, 12.48], [-7.67, 2.22, 13.26], [-7.68, 2.22, 15.61], [-7.68, 0.0, 16.39], [-7.68, 0.0, 18.74], [-5.76, 1.11, 19.53], [-5.76, 1.11, 21.88], [-7.68, 2.22, 22.66], [-7.68, 2.22, 25.01], [-7.68, 0.0, 25.8], [-7.71, -0.03, 28.19], [-5.78, 1.1, 28.9], [-5.79, 1.08, 31.25], [-7.61, 2.09, 32.3], [-7.67, 0.01, 7.88], [-3.83, 0.0, 9.38], [-1.91, 1.11, 10.13], [-1.91, 1.11, 12.48], [-3.83, 2.22, 13.26], [-3.84, 2.22, 15.61], [-3.84, 0.0, 16.39], [-3.84, 0.0, 18.74], [-1.92, 1.11, 19.53], [-1.92, 1.11, 21.88], [-3.84, 2.22, 22.66], [-3.84, 2.22, 25.01], [-3.84, 0.0, 25.8], [-3.87, -0.01, 28.11], [-1.93, 1.1, 28.75], [-1.95, 1.11, 31.04], [-3.85, 2.23, 31.7], [-3.83, 0.01, 7.88], [-5.75, 3.33, 9.38], [-3.83, 4.44, 10.13], [-3.83, 4.44, 12.48], [-5.75, -1.11, 13.26], [-5.76, -1.11, 15.61], [-5.76, 3.33, 16.39], [-5.76, 3.33, 18.74], [-3.84, 4.43, 19.53], [-3.84, 4.43, 21.88], [-5.76, -1.11, 22.66], [-5.76, -1.11, 25.01], [-5.76, 3.33, 25.8], [-5.76, 3.33, 28.17], [-3.81, 4.45, 28.92], [-3.81, 4.5, 31.28], [-5.78, -1.15, 31.98], [-5.75, 3.33, 7.88], [-9.59, -3.32, 9.38], [-7.67, -2.21, 10.13], [-7.67, -2.21, 12.48], [-9.59, -1.11, 13.26], [-0.0, 2.22, 15.61], [-9.6, 3.33, 16.39], [-9.6, 3.33, 18.74], [-7.68, -2.22, 19.53], [-7.68, -2.22, 21.88], [0.0, 2.22, 22.66], [0.0, 2.22, 25.01], [-9.6, -3.33, 25.8], [-9.58, 3.31, 28.14], [-7.69, -2.25, 29.03], [-7.75, -2.31, 31.42], [-0.13, 2.24, 31.93], [-9.59, -3.32, 7.88], [-1.91, 3.33, 9.38], [-9.59, 1.11, 10.13], [-9.59, 1.11, 12.48], [-1.91, 5.55, 13.26], [-1.92, 5.54, 15.61], [-1.92, 3.33, 16.39], [-1.92, 3.33, 18.74], [-0.0, 4.43, 19.53], [-0.0, 4.43, 21.88], [-1.92, 5.54, 22.66], [-1.92, 5.54, 25.01], [-1.92, 3.33, 25.8], [-1.9, 3.35, 28.14], [-0.0, 4.46, 29.03], [-0.03, 4.51, 31.44], [-1.94, 5.71, 32.18], [-1.91, 3.33, 7.88], [-5.56, 2.45, 52.07], [-1.82, -0.48, 52.58], [-3.88, 2.99, 52.6], [-2.83, -0.69, 51.07], [-3.18, 2.86, 51.21], [-2.45, 4.1, 50.77], [-4.59, -0.76, 51.07], [-2.19, 1.7, 51.16], [-4.43, 2.59, 50.32], [-1.6, -0.55, 49.57], [-5.6, -0.65, 49.57], [-5.64, 2.58, 48.71], [-1.45, 2.74, 48.65], [-4.17, -0.19, 48.43], [-2.64, 2.97, 47.19], [-3.33, -0.44, 47.2], [-2.21, 0.68, 47.19], [-4.46, 2.54, 47.2], [-2.59, 4.87, 47.2], [-4.16, -0.21, 45.95], [-1.47, 2.77, 45.73], [-5.58, 2.63, 45.67], [-5.58, -0.7, 44.83], [-1.47, 6.09, 44.77], [-4.15, 3.12, 44.56], [-2.64, -0.35, 43.31], [-3.33, 2.89, 43.31], [-2.21, 4.0, 43.31], [-4.46, -0.78, 43.31], [-2.59, 1.55, 43.31], [-4.16, 3.12, 42.06], [-1.47, 6.09, 41.84], [-5.58, -0.7, 41.78], [-5.58, 2.63, 40.95], [-1.47, 2.77, 40.88], [-4.15, -0.21, 40.67], [-2.64, 2.97, 39.42], [-3.33, -0.44, 39.42], [-2.21, 0.68, 39.42], [-4.46, 2.54, 39.42], [-2.59, 4.87, 39.42], [-4.08, -0.19, 38.12], [-1.51, 2.77, 37.91], [-5.66, 2.58, 37.88], [-5.56, -0.67, 37.14], [-1.34, -0.46, 36.86], [-4.13, 2.75, 36.78], [-2.62, -0.57, 35.54], [-3.4, 3.01, 35.49], [-2.37, 4.16, 35.65], [-4.45, -0.68, 35.55], [-2.52, 1.75, 35.13], [-4.37, 3.37, 34.36], [-1.91, -0.33, 33.76], [-5.39, -1.61, 34.24], [-0.76, 0.79, 52.07], [-6.62, 1.19, 52.58], [-8.68, -2.0, 52.6], [-7.63, 0.98, 51.07], [-7.98, -2.13, 51.21], [-7.25, -0.89, 50.77], [-9.39, 0.9, 51.07], [-6.99, 3.36, 51.16], [-9.23, -2.4, 50.32], [-6.4, 1.11, 49.57], [-0.8, 4.34, 49.57], [-0.84, 0.92, 48.71], [-6.25, 4.4, 48.65], [-8.97, 1.48, 48.43], [-7.44, -2.02, 47.19], [-8.13, 1.22, 47.2], [-7.01, 2.34, 47.19], [-9.26, -2.44, 47.2], [-7.39, -0.12, 47.2], [-8.96, 1.46, 45.95], [-6.27, 4.43, 45.73], [-0.78, 0.97, 45.67], [-0.78, 4.29, 44.83], [-6.27, 1.11, 44.77], [-8.95, -1.87, 44.56], [-7.44, 1.31, 43.31], [-8.13, -2.1, 43.31], [-7.01, -0.98, 43.31], [-9.26, 0.88, 43.31], [-7.39, 3.21, 43.31], [-8.96, -1.87, 42.06], [-6.27, 1.1, 41.84], [-0.78, 4.29, 41.78], [-0.78, 0.97, 40.95], [-6.27, 4.43, 40.88], [-8.95, 1.46, 40.67], [-7.44, -2.02, 39.42], [-8.13, 1.22, 39.42], [-7.01, 2.34, 39.42], [-9.26, -2.44, 39.42], [-7.39, -0.12, 39.42], [-8.96, 1.46, 38.18], [-6.15, 4.46, 38.03], [-0.78, 1.01, 37.93], [-0.71, 4.24, 36.99], [-6.32, 0.99, 36.92], [-8.81, -1.67, 37.01], [-7.64, 1.31, 35.57], [-8.09, -2.3, 35.84], [-6.94, -1.33, 35.38], [-9.3, 0.64, 35.52], [-7.4, 3.05, 36.23], [-9.07, -2.61, 34.71], [-7.21, 1.72, 33.82], [-0.99, 1.52, 33.99]], "relaxed_positions_A": [[-7.67, 0.0, 9.38], [-5.75, 1.11, 10.13], [-5.75, 1.11, 12.48], [-7.67, 2.22, 13.26], [-7.68, 2.22, 15.61], [-7.68, 0.0, 16.39], [-7.68, 0.0, 18.74], [-5.76, 1.11, 19.53], [-5.76, 1.11, 21.88], [-7.68, 2.22, 22.66], [-7.68, 2.22, 25.01], [-7.68, 0.0, 25.8], [-7.7, -0.03, 28.19], [-5.76, 1.1, 28.91], [-5.75, 1.1, 31.26], [-7.59, 2.08, 32.31], [-7.67, 0.01, 7.88], [-3.83, 0.0, 9.38], [-1.91, 1.11, 10.13], [-1.91, 1.11, 12.48], [-3.83, 2.22, 13.26], [-3.84, 2.22, 15.61], [-3.84, 0.0, 16.39], [-3.84, 0.0, 18.74], [-1.92, 1.11, 19.53], [-1.92, 1.11, 21.88], [-3.84, 2.22, 22.66], [-3.84, 2.22, 25.01], [-3.84, 0.0, 25.8], [-3.86, -0.02, 28.12], [-1.92, 1.09, 28.74], [-1.94, 1.12, 31.02], [-3.8, 2.21, 31.83], [-3.83, 0.01, 7.88], [-5.75, 3.33, 9.38], [-3.83, 4.44, 10.13], [-3.83, 4.44, 12.48], [-5.75, -1.11, 13.26], [-5.76, -1.11, 15.61], [-5.76, 3.33, 16.39], [-5.76, 3.33, 18.74], [-3.84, 4.43, 19.53], [-3.84, 4.43, 21.88], [-5.76, -1.11, 22.66], [-5.76, -1.11, 25.01], [-5.76, 3.33, 25.8], [-5.75, 3.33, 28.18], [-3.8, 4.44, 28.95], [-3.79, 4.47, 31.32], [-5.77, -1.14, 31.99], [-5.75, 3.33, 7.88], [-9.59, -3.32, 9.38], [-7.67, -2.21, 10.13], [-7.67, -2.21, 12.48], [-9.59, -1.11, 13.26], [0.0, 2.22, 15.61], [-9.6, 3.33, 16.39], [-9.6, 3.33, 18.74], [-7.68, -2.22, 19.53], [-7.68, -2.22, 21.88], [0.0, 2.22, 22.66], [0.0, 2.22, 25.01], [-9.6, -3.33, 25.8], [-9.56, 3.3, 28.14], [-7.68, -2.25, 29.03], [-7.73, -2.31, 31.43], [-0.12, 2.24, 31.93], [-9.59, -3.32, 7.88], [-1.91, 3.33, 9.38], [-9.59, 1.11, 10.13], [-9.59, 1.11, 12.48], [-1.91, 5.55, 13.26], [-1.92, 5.54, 15.61], [-1.92, 3.33, 16.39], [-1.92, 3.33, 18.74], [0.0, 4.43, 19.53], [0.0, 4.43, 21.88], [-1.92, 5.54, 22.66], [-1.92, 5.54, 25.01], [-1.92, 3.33, 25.8], [-1.88, 3.35, 28.15], [0.01, 4.46, 29.04], [-0.02, 4.52, 31.46], [-1.94, 5.73, 32.18], [-1.91, 3.33, 7.88], [-5.61, 2.48, 52.07], [-1.87, -0.45, 52.58], [-3.92, 3.02, 52.61], [-2.88, -0.66, 51.08], [-3.23, 2.89, 51.22], [-2.5, 4.13, 50.78], [-4.64, -0.74, 51.08], [-2.24, 1.73, 51.17], [-4.48, 2.61, 50.33], [-1.65, -0.53, 49.58], [-5.64, -0.62, 49.58], [-5.69, 2.61, 48.72], [-1.49, 2.77, 48.66], [-4.21, -0.16, 48.44], [-2.69, 3.0, 47.2], [-3.37, -0.41, 47.21], [-2.25, 0.71, 47.2], [-4.5, 2.57, 47.2], [-2.63, 4.9, 47.21], [-4.2, -0.18, 45.96], [-1.52, 2.8, 45.74], [-5.63, 2.66, 45.68], [-5.63, -0.67, 44.84], [-1.51, 6.12, 44.78], [-4.2, 3.15, 44.57], [-2.69, -0.32, 43.32], [-3.37, 2.91, 43.32], [-2.25, 4.03, 43.32], [-4.5, -0.75, 43.32], [-2.63, 1.58, 43.32], [-4.2, 3.15, 42.07], [-1.52, 6.12, 41.85], [-5.63, -0.67, 41.79], [-5.63, 2.66, 40.96], [-1.51, 2.8, 40.89], [-4.2, -0.18, 40.68], [-2.69, 3.0, 39.43], [-3.37, -0.41, 39.43], [-2.25, 0.71, 39.43], [-4.5, 2.57, 39.43], [-2.63, 4.9, 39.43], [-4.13, -0.16, 38.14], [-1.54, 2.8, 37.94], [-5.71, 2.61, 37.88], [-5.61, -0.64, 37.13], [-1.38, -0.42, 36.88], [-4.14, 2.78, 36.84], [-2.64, -0.52, 35.53], [-3.43, 3.03, 35.54], [-2.4, 4.19, 35.69], [-4.47, -0.64, 35.57], [-2.54, 1.77, 35.2], [-4.43, 3.4, 34.44], [-1.92, -0.31, 33.77], [-5.42, -1.57, 34.26], [-0.81, 0.82, 52.07], [-6.67, 1.21, 52.58], [-8.73, -1.97, 52.61], [-7.68, 1.01, 51.08], [-8.03, -2.1, 51.22], [-7.3, -0.86, 50.78], [-9.44, 0.93, 51.08], [-7.04, 3.39, 51.17], [-9.28, -2.37, 50.33], [-6.45, 1.14, 49.58], [-0.84, 4.37, 49.58], [-0.89, 0.95, 48.72], [-6.3, 4.43, 48.66], [-9.01, 1.5, 48.44], [-7.49, -1.99, 47.2], [-8.17, 1.25, 47.21], [-7.05, 2.37, 47.2], [-9.3, -2.42, 47.2], [-7.44, -0.09, 47.21], [-9.0, 1.49, 45.96], [-6.32, 4.46, 45.74], [-0.82, 0.99, 45.68], [-0.82, 4.32, 44.84], [-6.31, 1.13, 44.78], [-9.0, -1.84, 44.57], [-7.49, 1.34, 43.32], [-8.17, -2.07, 43.32], [-7.05, -0.96, 43.32], [-9.3, 0.91, 43.32], [-7.44, 3.24, 43.32], [-9.0, -1.84, 42.07], [-6.32, 1.13, 41.85], [-0.82, 4.32, 41.79], [-0.82, 0.99, 40.96], [-6.31, 4.46, 40.89], [-9.0, 1.49, 40.68], [-7.49, -1.99, 39.43], [-8.17, 1.25, 39.43], [-7.05, 2.37, 39.43], [-9.3, -2.42, 39.43], [-7.44, -0.09, 39.43], [-9.01, 1.49, 38.2], [-6.19, 4.49, 38.05], [-0.81, 1.05, 37.93], [-0.76, 4.27, 37.0], [-6.36, 1.02, 36.94], [-8.84, -1.63, 37.05], [-7.67, 1.35, 35.58], [-8.13, -2.26, 35.86], [-6.97, -1.29, 35.43], [-9.32, 0.66, 35.54], [-7.45, 3.09, 36.25], [-9.11, -2.55, 34.74], [-7.2, 1.74, 33.84], [-1.03, 1.57, 33.99]], "largest_force_eV_per_A": 0.139}, "spins_of_the_dangling_bonds": ["from a start with opposed spins, and in our DFT code's spheres, the 5 atoms with dangling bonds on Si's joining face keep 0.23 to 0.24 µB, of both signs, when it's bare, and 0.00 to 0.23 µB in the joined cell", "spin on the dangling bonds of its joining face lowers Si's bare slab by 0.21 J/m², once it's relaxed again", "starting the dangling bonds with spin lowers the joined cell by 0.06 J/m²"], "notes_on_the_results": {"warnings": ["Alone, the slab of Si isn't fully reconstructed, and only its spins keep states out of the depths of its gap. Its bare levels, the dipole and the work may therefore be far from a real surface's, and so may the line-up where the crystals hardly bond.", "The joined cell has rearranged, moving an atom of Ga in Ga₃PO₇ by 2.7 Å, and another search could end elsewhere.", "The crystals have begun to react or mix, and the values include that. These atoms have lost at least half of their shortest bonds to their own crystal, and are bonded to the other: 1 O of Ga₃PO₇ (from Ga to Si).", "Alone, the slab of Ga₃PO₇ has rearranged, moving an atom of Ga by 3.4 Å. Its bare levels are that slab's, and the work is measured against it.", "The dangling bonds' spins were started only in the collinear ways that the method names, on structures that were found without them. r²SCAN often favours magnetism too much, and the real face may have none."]}, "run_times": ["structure search with the learned potential PET-MAD and D3 (195 atoms): 631 s on 16 vCPUs (AMD EPYC).", "r²SCAN+rVV10 potentials and edges of a bulk crystal in our DFT code, 2 runs (2 to 11 atoms): 5 to 20 s each on 16 vCPUs (AMD EPYC, Intel Xeon).", "HSE06 band edges of a bulk crystal in our DFT code, 2 runs (2 to 11 atoms): 6 to 11 s each on 16 vCPUs (AMD EPYC, Intel Xeon).", "r²SCAN+rVV10 relaxation of a slab in our DFT code, 5 runs (85 to 195 atoms): 59 to 921 s each on 16 vCPUs (AMD EPYC, Intel Xeon).", "r²SCAN+rVV10 single point of a slab in our DFT code, 5 runs (85 to 195 atoms): 33 to 167 s each on 16 vCPUs (AMD EPYC, Intel Xeon).", "r²SCAN+rVV10 single point of a slab, from further starts of its spins, in our DFT code, 5 runs (85 to 195 atoms): 41 to 795 s each on 16 vCPUs (AMD EPYC).", "r²SCAN+rVV10 relaxation of a slab, from further starts of its spins, in our DFT code (85 atoms): 401 s on 16 vCPUs (Intel Xeon).", "HSE06 band edges of Si, at listed points and over the zone, in our DFT code (2 atoms): 7 s on 16 vCPUs (AMD EPYC).", "HSE06 band edges of Ga₃PO₇, at listed points and over the zone, in our DFT code (11 atoms): 16 s on 16 vCPUs (AMD EPYC)."]}